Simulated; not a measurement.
{"formula": "Ru3RhAl4", "space_group": "I4/mmm", "property": "plasma frequency and Fermi velocity", "method": {"name": "r²SCAN", "program": "The DFT code and BoltzTraP2 26.3.1", "known_error": "In our tests on 28 metals, its plasma frequencies missed the measured ones by 13% in the median and were mostly too high, most of all in the magnets Fe and FeSn, at 1.7 and 2.6 times the measured."}, "notes": ["BoltzTraP2 interpolated the bands from 1183 irreducible k-points. The sums over the Fermi surface are at 300 K, without spin–orbit coupling. The plasma frequency is Drude's, unscreened. All electrons are taken to have one mean free path λ, which isn't calculated. Correlations that make electrons heavier are left out."], "values": {"plasma_frequency_eV": 6.38, "rms_fermi_velocity_1e5_m_per_s": 6.19, "resistivity_times_mean_free_path_1e-16_ohm_m2": 8.41, "lowest_plasma_frequency_eV": 5.92, "highest_plasma_frequency_eV": 6.6, "resistivity_times_mean_free_path_along_best_axis_1e-16_ohm_m2": 7.88, "resistivity_times_mean_free_path_along_worst_axis_1e-16_ohm_m2": 9.69}, "structure": {"cell": {"a": 4.21, "c": 11.943}, "sites": [["Ru", "2a", 0, 0, 0], ["Ru", "4e", 0, 0, 0.2493], ["Rh", "2b", 0, 0, 0.5], ["Al", "8g", 0, 0.5, 0.1254]], "relaxed_in": "r²SCAN", "starting_structure": "a guess, made by putting other elements into another crystal's structure, and relaxing or resizing it with learned potentials"}, "ground_state": {"method": "r²SCAN", "program": "dft", "energy_above_hull_meV_per_atom": 3, "magnetic_order": "none"}, "notes_on_the_results": {"notes": ["The plasma frequency is 6.60 eV in the ab plane and 5.92 along c, with a root mean square of 6.38. On their own k-mesh, these sums have 0.54 states per eV and atom at the Fermi level.", "The resistivity times λ is 7.88 × 10⁻¹⁶ Ω m² in the ab plane and 9.69 along c, with a harmonic mean of 8.41."]}, "run_times": {"this_property": ["r²SCAN single point with band energies, 2 runs (8 atoms, 400 k-points): 8 s (bands at 87 k-points) and 11 s (bands at 180 k-points) on 4 vCPUs (AMD EPYC).", "r²SCAN single point with band energies, 5 runs (8 atoms, 400 k-points): from 5 s (bands at 525 k-points) to 13 s (bands at 1,183 k-points) on 16 vCPUs (AMD EPYC), summing to 40 s.", "BoltzTraP2, band interpolation and Boltzmann transport, 4 runs (8 atoms, 9 bands): from 10 s (87 irreducible k-points) to 22 s (1,183 irreducible k-points) on 4 vCPUs (AMD EPYC), summing to 55 s.", "Together these used 16 vCPU-minutes."]}}